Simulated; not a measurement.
{"series": "Adsorption of the methylchlorosilanes on fluorinated anatase TiO₂(101), with 5.2 terminal F and 5.2 bridging F per nm²", "what_changes": "the number of Cl", "about": "These values are gathered from the members' own records, and the series may have further members that aren't given here. A pair of members is compared in the methods that have both. The methods disagree on it if two put it in opposite orders, each by more than any stated margin, and it's otherwise too close to tell if one is within that margin. Signs are counted likewise. A percentage is null where the mean size is within the margin. Agreement between methods doesn't show that they're right.", "quantities": [{"quantity": "adsorption energy, in eV", "methods_and_checks": ["Plane-wave PAW DFT, with one adsorbate in a periodic slab's cell. A learned potential proposed the poses, r²SCAN+rVV10 relaxed the best, and the other functionals took its lowest structure, which they relaxed again on metals and left as it was elsewhere, so another form may be lower in them. Each value is for the lowest structure found in which the adsorbate stays whole, counted from the clean slab and the free adsorbate, and is negative for binding. A member that reacted in every start, or in effect in its lowest structure, is missing. Reactions weren't searched for and no barrier was calculated, so a member with no remark on a lower product may be only metastable too. Members can also differ in their cell, as each one's coverage shows, and unlike surfaces in their slab's thickness and in how fully they're ended."], "members": [{"member": "SiMe4", "note": "0.9 per nm²; no bond to the surface; its class is unchecked against measurements", "r²SCAN+rVV10": -0.35, "rev-vdW-DF2": -0.29, "RPBE-D3": -0.38, "HSE06-D3": -0.45, "ωB97M-V": -0.36}, {"member": "SiMe3Cl", "note": "0.9 per nm²; no bond to the surface; its class is unchecked against measurements", "r²SCAN+rVV10": -0.39, "rev-vdW-DF2": -0.31, "RPBE-D3": -0.38, "HSE06-D3": -0.48, "ωB97M-V": -0.4}, {"member": "SiCl4", "note": "0.9 per nm²; no bond to the surface; its class is unchecked against measurements", "r²SCAN+rVV10": -0.36, "rev-vdW-DF2": -0.27, "RPBE-D3": -0.34, "HSE06-D3": -0.49, "ωB97M-V": -0.37}], "agreement": {"margin": 0.05, "all methods": {"on_each_member's_sign": {"agree": 3, "disagree": 0}, "on_each_pair's_order": {"agree": 0, "disagree": 0, "too_close_to_tell": 3}}, "rev-vdW-DF2 against r²SCAN+rVV10": {"on_each_member's_sign": {"agree": 3, "disagree": 0}, "on_each_pair's_order": {"agree": 0, "disagree": 0, "too_close_to_tell": 3}, "mean_difference": 0.0767, "mean_absolute_difference_as_percent_of_the_mean_size": 20.9, "mean_absolute_difference_in_changes_between_members_as_percent_of_their_mean_size": null}, "RPBE-D3 against r²SCAN+rVV10": {"on_each_member's_sign": {"agree": 3, "disagree": 0}, "on_each_pair's_order": {"agree": 0, "disagree": 0, "too_close_to_tell": 3}, "mean_difference": 0.0, "mean_absolute_difference_as_percent_of_the_mean_size": 5.5, "mean_absolute_difference_in_changes_between_members_as_percent_of_their_mean_size": null}, "HSE06-D3 against r²SCAN+rVV10": {"on_each_member's_sign": {"agree": 3, "disagree": 0}, "on_each_pair's_order": {"agree": 0, "disagree": 0, "too_close_to_tell": 3}, "mean_difference": -0.107, "mean_absolute_difference_as_percent_of_the_mean_size": 29.1, "mean_absolute_difference_in_changes_between_members_as_percent_of_their_mean_size": null}, "ωB97M-V against r²SCAN+rVV10": {"on_each_member's_sign": {"agree": 3, "disagree": 0}, "on_each_pair's_order": {"agree": 0, "disagree": 0, "too_close_to_tell": 3}, "mean_difference": -0.01, "mean_absolute_difference_as_percent_of_the_mean_size": 2.7, "mean_absolute_difference_in_changes_between_members_as_percent_of_their_mean_size": null}}}]}